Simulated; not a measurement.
{"formula": "CmHP4O12", "space_group": "P-1", "property": "orbital make-up of the electronic states", "method": {"name": "r²SCAN, with Löwdin's projections of the states", "program": "our DFT code", "known_error": "In our tests on 61 crystals, our DFT code and VASP agreed within 0.05 eV on a centre and 1 point on a share nine times in ten, but another choice of orbitals often changes a share by 10 to 60% of itself, and typically moves a centre by 0.1 eV, or by 0.3 for an early metal's d and 0.7 for a metal's p."}, "notes": ["Our DFT code projects the states on free atoms' orbitals, made orthogonal by Löwdin's method, and our own script averages over energy, so counts and shares are approximate.", "A shell's centre is the mean energy of the middle 80% of its filled states, over all its element's atoms, and its marks are the means around their 10% and 90% points. Its count includes its share of the bonds, so a formally empty shell has one too.", "Energies are from the valence-band top, and states are counted down to −12 eV. A shell may have gaps between its marks, so its centre is a mean and needn't be a level. Weight in a distant band can pull a mark far out, and the centre too.", "In reality the 5f states of Cm are much changed by spin–orbit coupling and by correlation, which are left out, so their figures are only a rough guide.", "The shares of the highest filled and the lowest empty state are means over any states that are degenerate with them. Those within 0.3 eV can differ, since a flatter band nearby can outweigh that state.", "The rest of the states lies in shells that aren't named, such as most elements' outer s, or in no orbital, as between the atoms. Most metals' empty p shells aren't projected on, so their neighbours' counts and shares take in part of that weight.", "The d shell of Cm is wide enough to take in part of the neighbours' states, so its weight in the filled states can be too high.", "The remaining notes are on the crystal's structure and ground state.", "Nearly all the compounds of Cm from which the hull is built are copies of like elements' compounds, so a missing competing phase is likelier than usual.", "The gap in r²SCAN is typically 20 to 30% too narrow, by our tests.", "With spin–orbit coupling a gap in r²SCAN is usually too narrow, so it needn't be nearer the real one than the gap without.", "r²SCAN can choose the wrong magnetic order, or give one to a crystal that really has none."], "caution": "Some of these results are doubtful; see the notes after them.", "structure": {"cell": {"a": 7.174, "b": 8.647, "c": 8.912, "alpha": 98.97, "beta": 112.26, "gamma": 106.77}, "sites": [["Cm", "2i", 0.0915, 0.2639, 0.2584], ["H", "2i", 0.4864, 0.8601, 0.7498], ["P", "2i", 0.074, 0.3809, 0.6585], ["P", "2i", 0.2111, 0.1895, 0.8936], ["P", "2i", 0.3859, 0.7137, 0.4193], ["P", "2i", 0.4266, 0.872, 0.155], ["O", "2i", 0.0544, 0.0258, 0.7615], ["O", "2i", 0.1003, 0.5617, 0.6975], ["O", "2i", 0.1665, 0.3463, 0.8388], ["O", "2i", 0.1679, 0.3156, 0.5519], ["O", "2i", 0.1791, 0.7415, 0.4269], ["O", "2i", 0.1948, 0.805, 0.0308], ["O", "2i", 0.2403, 0.2131, 0.0703], ["O", "2i", 0.3218, 0.5434, 0.3049], ["O", "2i", 0.441, 0.9382, 0.8096], ["O", "2i", 0.4427, 0.2313, 0.4013], ["O", "2i", 0.4502, 0.2273, 0.9029], ["O", "2i", 0.4636, 0.8574, 0.3373]], "relaxed_in": "r²SCAN", "starting_structure": "a guess, made by putting other elements into another crystal's structure, with its cell estimated from like compounds, by learned potentials and a fit to DFT's volumes"}, "values": {"filled_shells": {"Cm 6d": {"electrons_per_atom": 1.1, "centre_eV": -4.2, "lower_mark_eV": -6.5, "upper_mark_eV": -1.7}, "Cm 5f": {"electrons_per_atom": 7.1, "centre_eV": -0.44, "lower_mark_eV": -1.7, "upper_mark_eV": -0.1}, "H 1s": {"electrons_per_atom": 0.3, "centre_eV": -8.35, "lower_mark_eV": -9.6, "upper_mark_eV": -4.7}, "P 3p": {"electrons_per_atom": 1.1, "centre_eV": -6.39, "lower_mark_eV": -10.2, "upper_mark_eV": -2.7}, "O 2p": {"electrons_per_atom": 4.9, "centre_eV": -3.65, "lower_mark_eV": -7.7, "upper_mark_eV": -1.4}}, "shares_within_0.3_eV_of_the_valence_band_top_percent": {"Cm 5f": 79, "O 2p": 19, "P 3p": 1, "the rest": 1}, "shares_within_0.3_eV_of_the_conduction_band_bottom_percent": {"Cm 5f": 97, "O 2p": 1, "the rest": 1}, "shares_of_the_highest_filled_state_percent": {"Cm 5f": 74, "O 2p": 23, "Cm 6d": 1, "P 3p": 1, "the rest": 2}, "shares_of_the_lowest_empty_state_percent": {"Cm 5f": 96, "P 3p": 1, "the rest": 3}, "other_spins_edge_below_the_valence_band_top_eV": 1.07, "other_spins_edge_above_the_conduction_band_bottom_eV": 0.77, "top_and_bottom_have_opposite_spins": true}, "ground_state": {"method": "r²SCAN", "program": "our DFT code", "energy_above_hull_meV_per_atom": 0, "magnetic_order": "ferromagnetic", "kind_of_order_is_decided_in_this_method": false}, "notes_on_the_results": {"notes": ["What a shell has below the lowest energy that is counted, as in the 2s bands of N, O and F, is left out, so its count can be short. That limit may run through a band here, so the marks and centres of P 3p may depend on it.", "The remaining notes are on the crystal's structure and ground state.", "The magnetic order is undecided, since the lowest states are too close to rank with confidence.", "The gap depends on the order: in r²SCAN and on the same k-points, another state, with opposed spins and no net moment, has a gap that is 0.08 eV wider."]}, "run_times": {"this_property": ["Our DFT code, r²SCAN single point with density of states (36 atoms, 4×4×4 k-mesh, 441-point k-mesh for the density of states, spin-polarised): 10 min on 16 vCPUs (Intel Xeon)."]}}